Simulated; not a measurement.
{"formula": "La2AlSi2", "space_group": "Pbam", "property": "magnetic ground state among collinear orders", "method": {"name": "r²SCAN", "program": "dft", "known_error": "On metals with no moment on V to Ni or in an f shell in our tests, it told rightly whether a magnet has a net moment or is an antiferromagnet in 4 of 7, gave moments to 7 of 18 that have no magnetic order, and made weak magnets' moments several times too large. Its competing phases and elements may have used any of our builds. Put on one zero, their energies agreed within 0.13 meV per atom in nine of ten, but about one magnetic run in fifty ended in another state."}, "caution": "Some of these results are doubtful; see the notes after them.", "structure": {"cell": {"a": 7.298, "b": 14.616, "c": 4.532}, "sites": [["La", "4g", 0.1021, 0.2181, 0], ["La", "4g", 0.2388, 0.4671, 0], ["Al", "4h", 0.0771, 0.6333, 0.5], ["Si", "4h", 0.054, 0.0767, 0.5], ["Si", "4h", 0.1927, 0.8144, 0.5]], "relaxed_in": "r²SCAN", "starting_structure": "a guess, made by putting other elements into another crystal's structure, and relaxing or resizing it with learned potentials"}, "values": {"magnetic_order": "none", "kind_of_order_is_decided_in_this_method": true, "net_moment_μB_per_formula_unit": 0.0}, "ground_state": {"method": "r²SCAN", "program": "dft", "energy_above_hull_meV_per_atom": 98}, "notes_on_the_results": {"notes": ["Another structure of this formula, one built by analogy with a form of Y₂AlSi₂, in space group Immm, lies 10 meV per atom below the crystal.", "No lower state came from starting with parallel spins."]}}